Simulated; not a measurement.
{"material": "Cmcm TiSi₂(021) on Pnma MoO₃(100)", "family": "metals on semiconductors and insulators", "design": {"substrate": "MoO3", "film": "TiSi2 Cmcm", "fit": 1}, "method": "One abrupt interface between two stoichiometric slabs in vacuum, at 0 K, with the film strained to the substrate. Indices are on the axes of each space group's standard setting. Each crystal was relaxed beforehand in r²SCAN+rVV10 in VASP. The learned potential PET-MAD ranked its faces and endings, and with D3 chose the arrangement, and but for magnetic metals and some other magnets set the film's thinning and inner displacements and each slab's far face, which DFT holds as they are. r²SCAN+rVV10 in our DFT code (PAW, 480 eV, dipole correction) relaxed up to 6 Å on each side of the interface, and the same atoms of each slab alone, for up to three pairs of endings. The values are those of the pair with the highest work of separation less the cost of its two cuts, which is the potential's less what the bare slabs gain in DFT. Band edges are those of the unstrained bulk crystals in HSE06, plus any spin–orbit shift from r²SCAN in VASP, lined up by the atoms' potentials in each slab's middle, and followed to the interface along any field there.", "check_against_measurements": {"summary": "The barriers were compared with published measurements on 249 pairs, whatever face was measured and with a pair's two barriers related by its measured gap, and were 0.45 eV off for electrons and 0.53 for holes (root mean square), with the largest misses on wide gaps. Their differences between two substrates under one metal beat predicting none, though for electrons only narrowly without the gaps of over 5 eV, but those between two metals on one substrate didn't: they were 0.44 eV off against 0.38, though 70% of those measured at 0.2 eV or more had the right sign. The works were compared with those of 62 pairs, mostly from liquid drops on ceramics or glass and then raised by 28% (the median by which the solid metals' calculated surface energies exceed their liquids' measured surface tensions), and were 0.76 J/m² too high on average, most of all on nitrides, SiC and diamond, and their differences were worse than predicting none (1.04 against 0.54 J/m²). The dipole is unchecked. Where two metals' barriers were calculated to differ by 0.65 eV or more, the measured difference was typically a third of that, so a ranking of metals is the calculation's, and may not hold in real contacts. The 25 electron barriers that were calculated at 0.6 eV or less, with 1.5 eV or more for holes, were 0.5 eV too low on average. About a fifth of the library was added after this comparison: most of its magnets, ordered alloys and semimetals, every crystal of over 24 atoms, and those with Pr, Nd or a noble gas. Eleven electron barriers with those metals, seven of them Cr's, were then 0.77 eV off, or 0.43 without Cr on BN, which was 2.2 eV too low. Three more were stopped unfinished.", "properties": {"electron barrier": {"bar": "missed, with an error in a change of substrate of 0.63 eV, against a bar of 0.40 and 1.31 for predicting no change", "least_change_taken_as_resolved": "0.65 eV"}, "hole barrier": {"bar": "missed, with an error in a change of substrate of 0.80 eV, against a bar of 0.40 and 1.71 for predicting no change", "least_change_taken_as_resolved": "0.8 eV"}}, "failed": {"a barrier's change between two metals on one substrate": "an error of 0.44 eV, against a bar of 0.40 and 0.38 for predicting no change", "work of separation": "an error in a change of 1.04 J/m², against a bar of 0.45 and 0.54 for predicting no change"}}, "known_limit": "Against measurements of liquid metals on crystals with a gap, this method's works of separation did worse than predicting no change. They are those of ideal, clean faces, and can be many times the measured ones, above all on diamond, SiC and nitrides.", "warnings": ["Nothing tests how far the two crystals would react in time, or whether this interface could be grown. Other faces, endings or oxygen contents can give very different values."], "caution": "Some of these results are doubtful; see the notes after them.", "substrate": {"formula": "MoO3", "space_group": "Pnma", "lattice_lengths_A": [13.616, 3.687, 3.901], "face": "(100)", "cells_in_the_ending": 1, "outer_planes_before_relaxing": "O, MoO at 1.8 Å, O at 2.2 Å", "on_the_relaxed_bare_face": "each element's outermost atom lies at a depth of 0.0 Å for O and 1.7 Å for Mo", "hse06_gap_eV": 3.2, "r2scan_rvv10_gap_without_spin_orbit_coupling_eV": 2.25, "spin_orbit_coupling_included": true, "bare_ionisation_energy_eV": 9.54, "bare_electron_affinity_eV": 6.34}, "film": {"formula": "TiSi2", "space_group": "Cmcm", "lattice_lengths_A": [3.522, 13.501, 3.563], "face": "(021)", "cells_in_the_ending": 1, "outer_planes_before_relaxing": "Si, Si at 0.4 Å, Ti₂ at 1.2 Å, Si at 1.9 Å", "on_the_relaxed_bare_face": "each element's outermost atom lies at a depth of 0.0 Å for Si and 1.0 Å for Ti", "note": "The lattice lengths are the unstrained crystal's, and the bare levels the strained film's.", "bare_work_function_eV": 4.99}, "fit": "2 cells of TiSi₂(021) on 4 of MoO₃(100), with [100] along [010], in 57.5 Å² and 144 atoms; the film is strained by +4.7% and +2.2% in the plane and −1.5% along its normal", "values": {"electron_barrier_eV": 0.16, "hole_barrier_eV": 3.05, "work_of_separation_J_per_m2": 1.75, "shortest_distance_across_A": 1.64, "interface_dipole_eV": -1.51}, "standard_errors": {"electron_barrier_eV": 0.2, "hole_barrier_eV": 0.2, "interface_dipole_eV": 0.2}, "definitions": {"electron_barrier_eV": "The substrate's conduction edge less the Fermi level.", "hole_barrier_eV": "The Fermi level less the substrate's valence edge.", "work_of_separation_J_per_m2": "The energy to part the interface into two relaxed slabs, with the film still strained.", "shortest_distance_across_A": "The shortest distance between an atom of the substrate and one of the film.", "interface_dipole_eV": "How far joining raises the film's levels against the substrate's, from where a common vacuum level puts them.", "standard_errors": "Rough allowances for tied endings, a field in a slab, charge in r²SCAN's bands or a semimetal's gap on the k-mesh. They aren't statistical, and leave out the method's own error."}, "search": ["the learned potential PET-MAD, with D3's dispersion, relaxed 32 placings, and has a work of separation of 1.87 J/m² for this one", "MoO₃ ends, before relaxing and in one cell of its face, in O, MoO at 1.8 Å, O at 2.2 Å", "TiSi₂ ends, before relaxing and in one cell of its face, in Si, Si at 0.4 Å, Ti₂ at 1.2 Å, Si at 1.9 Å"], "other_endings": [], "bonding": "shortest distance across 1.64 Å (Si–O, the film's atom first); contacts within 1.17 times their covalent radii and 0.7 Å of both atoms' shortest: Si–O 7.0 per nm² at 1.64–1.71 Å, Ti–O 5.2 per nm² at 1.96–2.33 Å", "structure": {"cell_A": [[3.687, 0.0, 0.0], [0.0, 15.606, 0.0], [0.0, 0.0, 46.08]], "symbols": "O Mo O O O O Mo O O Mo O O O O Mo O O Mo O O O O Mo O O Mo O O O O Mo O O Mo O O O O Mo O O Mo O O O O Mo O O Mo O O O O Mo O O Mo O O O O Mo O O Mo O O O O Mo O O Mo O O O O Mo O O Mo O O O O Mo O O Mo O O O O Mo O Si Si Ti Ti Si Si Si Si Ti Ti Si Si Si Si Ti Ti Si Si Si Si Ti Ti Si Si Si Si Ti Ti Si Si Si Si Ti Ti Si Si Si Si Ti Ti Si Si Si Si Ti Ti Si Si", "substrate_atoms": 96, "positions_from_the_learned_potential_A": [[0.92, 0.11, 6.85], [0.92, 0.28, 8.51], [0.92, 2.02, 8.73], [2.76, 15.59, 9.05], [0.92, 3.9, 10.89], [2.76, 1.88, 11.19], [2.76, 3.61, 11.42], [2.77, 3.77, 13.08], [0.92, 1.82, 13.68], [0.92, 1.65, 15.34], [0.92, 3.82, 15.56], [2.77, 1.95, 15.87], [0.92, 1.95, 17.69], [2.77, 0.08, 18.0], [2.77, 2.25, 18.22], [2.77, 2.08, 19.89], [0.92, 0.13, 20.48], [0.92, 0.24, 22.14], [0.92, 2.02, 22.42], [2.77, 0.06, 22.91], [0.86, 3.94, 24.87], [2.74, 1.97, 25.02], [2.71, 4.04, 25.02], [2.51, 3.78, 27.0], [0.92, 4.01, 6.85], [0.92, 4.18, 8.51], [0.92, 5.92, 8.73], [2.76, 3.89, 9.05], [0.92, 7.8, 10.89], [2.76, 5.78, 11.19], [2.76, 7.51, 11.42], [2.77, 7.67, 13.08], [0.92, 5.72, 13.68], [0.92, 5.55, 15.34], [0.92, 7.72, 15.56], [2.77, 5.85, 15.87], [0.92, 5.85, 17.69], [2.77, 3.98, 18.0], [2.77, 6.15, 18.22], [2.77, 5.99, 19.89], [0.92, 4.04, 20.48], [0.9, 4.14, 22.14], [0.91, 5.89, 22.39], [2.74, 3.95, 22.88], [0.94, 7.8, 24.47], [2.74, 5.9, 25.12], [2.79, 7.83, 24.93], [2.91, 8.23, 26.68], [0.92, 7.92, 6.85], [0.92, 8.09, 8.51], [0.92, 9.82, 8.73], [2.76, 7.79, 9.05], [0.92, 11.71, 10.89], [2.76, 9.68, 11.19], [2.76, 11.41, 11.42], [2.77, 11.57, 13.08], [0.92, 9.62, 13.68], [0.92, 9.45, 15.34], [0.92, 11.62, 15.56], [2.77, 9.75, 15.87], [0.92, 9.75, 17.69], [2.77, 7.89, 18.0], [2.77, 10.05, 18.22], [2.77, 9.89, 19.89], [0.92, 7.94, 20.48], [0.93, 8.1, 22.13], [0.94, 9.87, 22.35], [2.78, 7.79, 22.7], [0.96, 11.84, 24.52], [2.78, 9.75, 24.53], [2.81, 11.51, 24.86], [2.91, 11.07, 26.64], [0.92, 11.82, 6.85], [0.92, 11.99, 8.51], [0.92, 13.72, 8.73], [2.76, 11.69, 9.05], [0.92, 0.0, 10.89], [2.76, 13.58, 11.19], [2.76, 15.31, 11.42], [2.77, 15.47, 13.08], [0.92, 13.52, 13.68], [0.92, 13.36, 15.34], [0.92, 15.52, 15.56], [2.77, 13.65, 15.87], [0.92, 13.66, 17.69], [2.77, 11.79, 18.0], [2.77, 13.95, 18.22], [2.77, 13.79, 19.89], [0.92, 11.84, 20.48], [0.94, 12.01, 22.13], [0.94, 13.81, 22.37], [2.79, 11.85, 22.76], [0.92, 15.53, 24.91], [2.8, 13.57, 25.69], [2.77, 0.21, 25.02], [2.75, 0.02, 27.09], [3.04, 9.35, 39.23], [3.04, 12.97, 38.81], [1.2, 7.75, 38.19], [1.2, 11.04, 37.97], [1.2, 13.7, 37.37], [3.04, 9.16, 36.93], [3.04, 11.44, 36.18], [1.2, 6.77, 35.75], [1.2, 9.39, 35.11], [1.2, 12.77, 34.84], [3.04, 7.56, 34.23], [3.04, 10.76, 33.86], [3.04, 13.03, 33.05], [1.19, 8.39, 32.67], [1.18, 10.98, 32.01], [1.2, 14.4, 31.79], [3.03, 9.17, 31.12], [3.02, 12.43, 30.8], [1.17, 6.84, 30.03], [1.16, 10.04, 29.46], [1.17, 12.81, 29.11], [2.98, 8.09, 28.62], [3.0, 11.1, 28.26], [2.75, 13.9, 27.31], [1.2, 1.55, 39.23], [1.2, 5.17, 38.81], [3.04, 15.55, 38.19], [3.04, 3.24, 37.97], [3.04, 5.89, 37.37], [1.2, 1.36, 36.93], [1.2, 3.64, 36.18], [3.04, 14.57, 35.75], [3.04, 1.58, 35.11], [3.04, 4.97, 34.84], [1.2, 15.36, 34.23], [1.2, 2.95, 33.86], [1.2, 5.23, 33.05], [3.05, 0.59, 32.68], [3.06, 3.19, 32.05], [3.03, 6.57, 31.8], [1.23, 1.39, 31.13], [1.23, 4.55, 30.76], [3.06, 14.65, 29.9], [3.07, 2.2, 29.61], [3.08, 4.83, 28.95], [1.25, 0.41, 28.64], [1.41, 3.01, 28.05], [1.15, 6.32, 27.78]], "relaxed_positions_A": [[0.92, 0.11, 6.85], [0.92, 0.28, 8.51], [0.92, 2.02, 8.73], [2.76, 15.59, 9.05], [0.92, 3.9, 10.89], [2.76, 1.88, 11.19], [2.76, 3.61, 11.42], [2.77, 3.77, 13.08], [0.92, 1.82, 13.68], [0.92, 1.65, 15.34], [0.92, 3.82, 15.56], [2.77, 1.95, 15.87], [0.92, 1.95, 17.69], [2.77, 0.08, 18.0], [2.77, 2.25, 18.22], [2.77, 2.08, 19.89], [0.92, 0.13, 20.48], [0.92, 0.09, 22.15], [0.91, 2.09, 22.41], [2.77, 0.17, 22.93], [0.85, 3.99, 24.81], [2.74, 2.09, 25.05], [2.67, 4.35, 24.97], [2.41, 4.03, 26.95], [0.92, 4.01, 6.85], [0.92, 4.18, 8.51], [0.92, 5.92, 8.73], [2.76, 3.89, 9.05], [0.92, 7.8, 10.89], [2.76, 5.78, 11.19], [2.76, 7.51, 11.42], [2.77, 7.67, 13.08], [0.92, 5.72, 13.68], [0.92, 5.55, 15.34], [0.92, 7.72, 15.56], [2.77, 5.85, 15.87], [0.92, 5.85, 17.69], [2.77, 3.98, 18.0], [2.77, 6.15, 18.22], [2.77, 5.99, 19.89], [0.92, 4.04, 20.48], [0.9, 3.98, 22.15], [0.92, 5.96, 22.36], [2.74, 4.07, 22.9], [0.94, 8.0, 24.48], [2.72, 6.09, 25.11], [2.78, 8.22, 24.9], [2.85, 8.49, 26.66], [0.92, 7.92, 6.85], [0.92, 8.09, 8.51], [0.92, 9.82, 8.73], [2.76, 7.79, 9.05], [0.92, 11.71, 10.89], [2.76, 9.68, 11.19], [2.76, 11.41, 11.42], [2.77, 11.57, 13.08], [0.92, 9.62, 13.68], [0.92, 9.45, 15.34], [0.92, 11.62, 15.56], [2.77, 9.75, 15.87], [0.92, 9.75, 17.69], [2.77, 7.89, 18.0], [2.77, 10.05, 18.22], [2.77, 9.89, 19.89], [0.92, 7.94, 20.48], [0.93, 7.8, 22.14], [0.94, 9.97, 22.36], [2.77, 7.9, 22.74], [0.96, 12.04, 24.48], [2.78, 10.0, 24.5], [2.8, 11.82, 24.9], [2.87, 11.2, 26.62], [0.92, 11.82, 6.85], [0.92, 11.99, 8.51], [0.92, 13.72, 8.73], [2.76, 11.69, 9.05], [0.92, 0.0, 10.89], [2.76, 13.58, 11.19], [2.76, 15.31, 11.42], [2.77, 15.47, 13.08], [0.92, 13.52, 13.68], [0.92, 13.36, 15.34], [0.92, 15.52, 15.56], [2.77, 13.65, 15.87], [0.92, 13.66, 17.69], [2.77, 11.79, 18.0], [2.77, 13.95, 18.22], [2.77, 13.79, 19.89], [0.92, 11.84, 20.48], [0.94, 11.75, 22.14], [0.93, 13.91, 22.38], [2.79, 12.01, 22.75], [0.93, 15.57, 24.9], [2.82, 13.66, 25.78], [2.78, 0.39, 24.99], [2.85, 0.18, 27.08], [2.99, 9.53, 39.23], [2.99, 13.14, 38.82], [1.15, 7.92, 38.19], [1.14, 11.22, 37.98], [1.15, 13.87, 37.38], [2.99, 9.34, 36.93], [2.99, 11.62, 36.18], [1.15, 6.94, 35.76], [1.15, 9.56, 35.11], [1.14, 12.95, 34.85], [2.99, 7.73, 34.24], [2.99, 10.93, 33.87], [2.99, 13.2, 33.06], [1.14, 8.57, 32.64], [1.13, 11.18, 31.98], [1.15, 14.59, 31.76], [2.97, 9.36, 31.09], [2.97, 12.65, 30.79], [1.12, 6.95, 30.0], [1.12, 10.21, 29.37], [1.12, 13.02, 29.1], [2.93, 8.23, 28.6], [2.95, 11.36, 28.25], [2.93, 14.1, 27.39], [1.15, 1.72, 39.23], [1.15, 5.34, 38.82], [2.99, 15.73, 38.19], [2.99, 3.41, 37.98], [2.99, 6.07, 37.38], [1.15, 1.54, 36.93], [1.14, 3.81, 36.18], [2.99, 14.75, 35.76], [2.99, 1.76, 35.11], [2.99, 5.14, 34.85], [1.14, 15.53, 34.24], [1.15, 3.13, 33.87], [1.14, 5.4, 33.06], [3.0, 0.78, 32.66], [3.01, 3.38, 32.05], [2.98, 6.75, 31.81], [1.19, 1.61, 31.07], [1.16, 4.7, 30.76], [3.0, 14.87, 29.89], [3.05, 2.41, 29.51], [3.01, 5.04, 28.97], [1.2, 0.58, 28.56], [1.37, 3.18, 27.98], [1.09, 6.5, 27.76]], "largest_force_eV_per_A": 0.106}, "notes_on_the_results": {"warnings": ["The Fermi level has reached r²SCAN's own conduction band, whose carriers hold it back, so the barriers are less sure. The edges are read just behind the relaxed atoms."]}, "run_times": ["structure search with the learned potential PET-MAD and D3 (144 atoms): 387 s on 16 vCPUs (AMD EPYC).", "r²SCAN+rVV10 potentials and edges of a bulk crystal in our DFT code (16 atoms): 6 s on 16 vCPUs (AMD EPYC).", "HSE06 band edges of a bulk crystal in our DFT code (16 atoms): 13 s on 16 vCPUs (Intel Xeon).", "r²SCAN+rVV10 relaxation of a slab in our DFT code, 3 runs (48 to 144 atoms): 59 to 1,277 s each on 16 vCPUs (AMD EPYC, Intel Xeon).", "r²SCAN+rVV10 single point of a slab in our DFT code, 3 runs (48 to 144 atoms): 21 to 280 s each on 16 vCPUs (AMD EPYC)."]}